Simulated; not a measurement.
{"interface": "coherent interface of Cu(111) with two sheets of h-BN", "series": ["Clean interfaces of Cu(111) with liners and caps", "Clean interfaces of conductors with two sheets of h-BN"], "method": "Plane-wave PAW r²SCAN+rVV10 in our DFT code, at 0 K, with a smooth cutoff centred on 510 eV. The cell is a superlattice of 132 atoms and 66 Å², with no vacuum. The wire, Cu, has its own lattice, and its partner is strained to fit. The atoms and the period were relaxed with 3×3 k-points in the plane and 0.25 eV of Gaussian smearing. The works are from single points with 5×5 k-points and 0.2 eV, extrapolated to no smearing, each with a search for lower electronic states, magnetic ones included. The superlattice's k-points are staggered along z on purpose, for which our DFT code can warn of an asymmetric mesh. A parted cell has 13 Å of vacuum and a dipole correction, and was shaken and relaxed, with the atoms at the superlattice's second interface held. No reconstruction of a bare face was searched for. r²SCAN, rev-vdW-DF2 and RPBE+D4 are single points on those structures, scaled to their own volumes of Cu.", "search": "The learned potentials PET-MAD-XS and PET-MAD proposed forms of a slab, in two independent searches. They made 56 relaxations and 96 short anneals, over translations of one crystal and over the number of Cu atoms at the interface. DFT's low forms then had 20 anneals of 20 ps on another learned potential. The orientation and the partner's termination were chosen, and not searched. The interface was kept sharp, so mixing and reaction weren't tried. r²SCAN+rVV10 relaxed 19 of the forms. The lowest (on the finer mesh, where several were close), or a more symmetric one within 0.03 eV of it, was closed into the superlattice, whose second interface is as cut. That was relaxed again when shaken, and with the potential's likeliest vacancies and extra Cu atoms. Nothing there was over 0.05 eV lower.", "known_errors": "On the same structures of nine interfaces with small repeats and no magnetic metal, two of them with compound wires, VASP's r²SCAN (with rVV10 for one), on other k-points, gave works of separation within 0.05 J/m², and within 1.4%, of our DFT code's. In 12 interfaces with elemental wires that were drawn at random, and in five on SiO2, further anneals of twice the length, from another seed, found no form over 0.05 eV lower. No conductor's thickness was tested. A real liner is often amorphous, off its formula, oxidised or mixed with the wire, and a small cell has no widely spaced misfit dislocations.", "lab_check": "This sort missed its lab check, of works of adhesion. Differences between pairs were off by 1.35 J/m², or 143% of their measured size. Ours was the weakest of the one to three interfaces that we calculated for a pair. Those are at 0 K, and their bare faces can be far more reactive than real ones, while most measurements were made hot.", "works": {"about": "The work of adhesion parts the two materials, and leaves a perfect face of Cu. It's also the work of separation. The last work parts the wire itself, and leaves its 12 nearest atoms in the cell on the partner, in the nearest minimum.", "work_of_adhesion_J_m2": {"r²SCAN+rVV10": 0.53, "r²SCAN": 0.15, "rev-vdW-DF2": 0.4, "RPBE+D4": 0.75}, "work_of_parting_within_the_wire_J_m2": {"r²SCAN+rVV10": 3.28, "r²SCAN": 2.74, "rev-vdW-DF2": 2.69, "RPBE+D4": 4.05}, "weaker_cut_by_the_works_of_separation_and_of_parting": {"between the materials": ["r²SCAN+rVV10", "r²SCAN", "rev-vdW-DF2", "RPBE+D4"]}}, "r²SCAN+rVV10": {"surface_cells_of_wire_and_partner": [1, 1], "angle_between_their_shortest_lattice_vectors_deg": 0.0, "wire_strain_percent": 0, "partner_principal_strains_percent": [0.7, 0.7], "wire_thickness_A": 15.4, "partner_thickness_A": 6.4, "wire_atoms_in_a_full_layer": 12, "wire_atoms_added_at_the_interface": 0, "wires_outer_layers": [{"atoms": 12, "spacing_from_the_partners_first_layer_A": 3.12}], "pairs_across_the_interface": {"Cu-B": {"shortest_A": 3.44}, "Cu-N": {"shortest_A": 3.13}}, "layers": {"the wire's first layer": {"Cu": {"atoms": 12, "bader_charge_e": -0.02, "range_of_heights_A": 0.0}}, "the partner's first layer": {"B": {"atoms": 12, "bader_charge_e": 2.3, "range_of_heights_A": 0.0}, "N": {"atoms": 12, "bader_charge_e": -2.31, "range_of_heights_A": 0.0}}, "the wire's middle": {"Cu": {"atoms": 12, "bader_charge_e": 0.0}}}, "work_functions_of_the_bare_faces_eV": {"wire": 4.96}, "with_more_or_fewer_of_the_wires_atoms": {"about": "These are on the relaxations' mesh, with atoms taken from or given to bulk Cu. The search's slabs have only about 8 Å of the wire, with a free face, and could slide and rebuild. The defects began in the wire's first two layers, and were relaxed with the period and the second interface held, so the two can differ.", "lowest_formation_energy_found_in_the_superlattice_eV": {"vacancy": 0.94, "extra atom": 1.25}, "lowest_slab_found_by_atoms_added_eV": {"-3": 2.12, "-2": 1.69, "-1": 1.11, "0": 0.0, "+1": 0.96, "+2": 1.39}}}, "structure": {"about": "The superlattice's repeat, relaxed in r²SCAN+rVV10, in Å. The interface is at z = 10.89, with the wire below it, and x is the wire's [-101].", "cell": [[2.517, 0.0, 0.0], [-1.259, 2.18, 0.0], [-1.259, 0.727, 21.776]], "atoms": ["Cu 1.284 0.710 1.141", "Cu -1.233 2.163 3.194", "Cu 0.026 1.436 5.248", "Cu 1.284 0.710 7.294", "Cu -1.233 2.163 9.327", "B 1.284 0.710 12.445", "N -1.233 2.163 12.452", "N 1.284 0.710 15.715", "B -1.233 2.163 15.722", "Cu 1.284 0.710 18.837", "Cu -1.233 2.163 20.870"]}, "run_times": ["search for the interface's forms with the learned potentials PET-MAD-XS and PET-MAD, 2 runs (96 atoms): 687 to 739 s each on 16 vCPUs (AMD EPYC).", "r²SCAN+rVV10 relaxation of a bulk crystal, in our DFT code, 2 runs (4 atoms): 8 to 11 s each on 8 vCPUs (AMD EPYC).", "r²SCAN+rVV10 relaxation, in our DFT code, 25 runs (93 to 133 atoms): 11 to 27 s each on one H200.", "r²SCAN+rVV10 relaxation, in our DFT code, 2 runs (96 to 132 atoms): 10 to 14 s each on one H100.", "anneals by molecular dynamics, and relaxations with a learned potential, and not DFT, 5 runs (94 to 98 atoms): 294 to 433 s each on one shared H100.", "r²SCAN+rVV10 single point, in our DFT code, 5 runs (96 to 132 atoms): 8 to 45 s each on one H200.", "search for the second interface's translation with the learned potential PET-MAD (132 atoms): 46 s on 8 vCPUs (AMD EPYC).", "r²SCAN+rVV10 relaxation, in our DFT code (132 atoms): 123 s on 16 vCPUs (AMD EPYC).", "search for vacancies and extra atoms with the learned potential PET-MAD (132 atoms): 108 s on 16 vCPUs (AMD EPYC).", "r²SCAN relaxation of a bulk crystal, in our DFT code (4 atoms): 9 s on 8 vCPUs (AMD EPYC).", "r²SCAN single point, in our DFT code, 2 runs (132 atoms): 34 to 51 s each on one H100.", "rev-vdW-DF2 relaxation of a bulk crystal, in our DFT code (4 atoms): 10 s on 8 vCPUs (AMD EPYC).", "rev-vdW-DF2 single point, in our DFT code, 2 runs (132 atoms): 27 to 28 s each on one H200.", "RPBE+D4 relaxation of a bulk crystal, in our DFT code (4 atoms): 9 s on 8 vCPUs (AMD EPYC).", "RPBE+D4 single point, in our DFT code, 3 runs (132 atoms): 23 to 33 s each on one H200.", "r²SCAN+rVV10 single point, in our DFT code (132 atoms): 54 s on one H100.", "rev-vdW-DF2 single point, in our DFT code (132 atoms): 22 s on one H100.", "r²SCAN single point, in our DFT code (132 atoms): 45 s on one H200."]}